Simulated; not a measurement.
{"film": "amorphous Ga–Zn oxide (Ga:Zn = 5:1)", "defect": "one added O", "series": "Added O atoms in amorphous Ga–Zn oxide (Ga:Zn = 5:1), from site to site", "method": "Plane-wave PAW DFT in our DFT code, at the one k-point (¼, ¼, ¼) and at the film's own fixed lattice. r²SCAN found the structures, with the middle of a smooth cutoff at 330 eV in the searches and then at 540 eV. HSE06, DD-PBE0 and HISS are single points at those structures, at 510 eV. DD-PBE0 has 1/ε∞ = 0.309 of exact exchange, by the film's calculated ε∞, and HISS is a double range-separated hybrid. An even number of electrons was relaxed without spin, and then tested for a lower magnetic state in r²SCAN, but in the hybrids only at a peroxide's saddles with a narrow gap. \"HSE06, relaxed\" is no single point, but has each structure converged again in HSE06. At each charge DFT relaxed starting structures about the site. Where a first round of those gave a form of the wanted sort, with an even number of electrons, a learned potential proposed more. The lowest form of that sort was taken, which needn't be the lowest in the cell. Where hops were searched, it then settled, step by step, into any lower minimum that it reaches with its charge kept, either over less than 0.2 eV or, if that minimum is no hop away, by a way no higher than its lowest hop. The film wasn't annealed about it. At −2 the added O is an oxide ion like the rest, and is taken to be the one that is left over when all O are matched to the perfect film's sites by the least movement. At 0 two O are bonded, as a peroxide. The first starts lay within about 3.5 Å of the chosen O, and were followed wherever they relaxed to. The charge −1, which has one hole within 4.2 Å of the added O, was searched from their forms. A single hole counts as trapped if two atoms have at least 0.45 of its spin in r²SCAN, by Hirshfeld's moments. r²SCAN tends to spread a hole, and to distort the film too little about it. It may find none where a hybrid would, and the hybrids' single points may bind one too weakly. That, or a missed form, would make the correlation energy U too low. So a hole was also relaxed in HSE06 directly, with the metals pushed back from one O near the defect, and the spin set there. It began from r²SCAN's lowest minimum, or from the form with no hole, and r²SCAN's starts may include its result. In \"HSE06, relaxed\", levels and comparisons between sites take the lower of the two forms, unless that hole went over 4.2 Å away. Where it's over 0.1 eV the lower, those comparisons leave out the other methods' values that involve this charge, as a film's means always do. They leave out those values in every method where HSE06's hole didn't stay at the defect, and r²SCAN's lies over 0.2 eV above one that spread or went elsewhere. A hop moves the defect by over 1.5 Å, or changes which anions are bonded to each other. It keeps its charge all the way, and in r²SCAN has a barrier back of at least 0.15 eV. Ways on which the charge leaves for a band weren't aimed at, and don't count. An oxide ion often moves by pushing on the next, so any O within 3 Å of it may make that move. But where the spare's own place moves no more than 1.5 Å, it's called a rearrangement, and isn't ranked among the ion's hops. A peroxide's paths were searched without spin, so a lower one on which its two holes part would be missed. A hop's barrier is r²SCAN's highest saddle over the start, with no zero-point energy or correction for images. Where it has several, those within 0.1 eV of that one were tested too, and some lower ones, as where its prefactor is large. So was every saddle at which a peroxide's bond is over 1.6 Å long, or shared with a third O, as the hybrids raise those. Its rate adds the waiting time over any of them that lengthens the wait by a quarter or more in some method. An untested one may still be the slowest. A rate is along that one way, and counts no time in any minimum but the start. A hop's end may fall further. A single hop may be undone, so these aren't the activation energies of diffusion. Climbing-image nudged elastic bands (NEBs) ran towards the likeliest neighbouring minima. A saddle was sought at each hump, and any that converged was relaxed down both sides, until saddles, or NEBs with no hump, joined the two ends, or a few rounds had run. The lowest hops found are given, with each sort of end in turn. Rates are from harmonic transition-state theory with quantum modes and no thermal expansion, times Skodje and Truhlar's tunnelling factor for a parabolic barrier. A prefactor is one saddle's rate divided by exp(−barrier/kT), so it includes the zero-point energy, which the barrier leaves out. Every method's rate has r²SCAN's prefactor, in which any other mode within 15 cm⁻¹ of zero counts as 15. The modes are the whole cell's, at the lower cutoff. Structures and charges are r²SCAN's. A way that was still unjoined after a few rounds of NEBs was dropped, unless those put it under every joined hop, in which case more were run. In, Ga and Zn count as bonded to O, F or N within 2.65, 2.35 and 2.5 Å, and to Cl within 0.35 more. Two anions are bonded within 2.1 Å, or 2.3 with Cl. A metal's count of O leaves out an added O₂. Its bond to O is broken or made if it passes that length by 0.15 Å on both sides.", "film's_making": "The film is modelled by 8 cubic, periodic and stoichiometric cells of 174 atoms, with no surface and no hydrogen of their own. A learned potential cooled each from a melt, at 10 K/ps from 1,900 to 700 K, at no pressure. r²SCAN relaxed the cells to zero pressure, though a cube keeps a shear stress of about 1 GPa, and aged them: it put a vacancy (neutral, and +2) or a proton at each O, or a hydride beside each metal atom, relaxed, undid that and relaxed again, and kept any form that was over 0.04 eV lower with no O–O or metal–metal bond. A wider search can still find lower ones. A sputtered or ALD film isn't made so, and its structure may differ.", "known_errors": "At 14 sites of seven such defects in two compositions, r²SCAN's search was repeated with about twice the starts and paths. Two, of F and Cl in an O's place, found lower starts and hadn't ended. Of the others' 14 lowest barriers, eight stayed within 0.05 eV, and six fell, by 3 to 23%, so a lower hop is often missed. Converged again in cells four times as large, in r²SCAN at the lower cutoff, 13 barriers moved by 0.06 eV (root mean square; 4% of their mean), and one of them by about 20%. Another, which moves 26 atoms, didn't converge there. At the same structures, 94 r²SCAN barriers, none of them O₂'s, differed in VASP by 0.05 eV (root mean square; 4% of their mean), and the oxide ion's by 9%. Against the RPA at the same structures, 131 barriers of F, Cl, N₂ and the oxide ion differed by 8% in r²SCAN, 4% in HSE06, 5% in DD-PBE0 and 14% in HISS (root mean squares, over their mean of 1.3 eV). But 31 of a peroxide were on average 5% under the RPA's in r²SCAN, and 28% over it in HSE06, 33% in DD-PBE0 and 55% in HISS. These defects' prefactors weren't tested, and nor was the harmonic approximation.", "lab_check": "We know of no measured barrier or rate that is surely this defect's, so these values are unchecked.", "cell": {"atoms": "Ga60 Zn12 O102", "side_Å": 12.83, "film's_density_g/cm³": 5.2}, "site": "cell 3, site 145, an O that was chosen at random, apart from its cell's others", "charges": [{"charge": "−2", "start": {"it_is": "an oxide ion", "its_anions": [{"atom": "O", "its_metals_(and_how_many_O_each_has)": "Ga at 1.78 Å (4 O), Zn at 2.00 Å (5 O), Zn at 2.04 Å (5 O)", "Bader_charge_e": -1.31}]}, "other_charges'_lowest_forms,_with_electrons_at_the_conduction_edge": {"0": {"away_Å": 4.4, "over_this_start,_with_that_move_but_no_barrier_eV": {"r²SCAN": 2.84, "HSE06": 3.23, "DD-PBE0": 4.31, "HISS": 4.06, "HSE06, relaxed": 3.26}}, "−1": {"away_Å": 0.2, "over_this_start,_with_that_move_but_no_barrier_eV": {"r²SCAN": 1.52, "HSE06": 2.0, "DD-PBE0": 2.59, "HISS": 2.57, "HSE06, relaxed": 1.99}}}, "search": "22 relaxations at neighbouring places, 20 NEBs and 21 saddles, some of which may be the same", "hops": [{"hop": "the spare oxide ion moves on", "the_spare's_place_moves,_whichever_O_takes_it,_by_Å": 4.51, "saddles_on_the_way": 3, "film's_change": {"furthest_move": "O by 1.86 Å", "move_over_0.5_Å": "5 O, 2 Zn and 1 Ga", "bonds_broken": "2 Ga–O and 3 Zn–O", "bonds_made": "4 Ga–O and 4 Zn–O"}, "saddle": {"its_unstable_mode_moves_most": "O", "moving_O's_metals": "Ga at 1.83 Å (4 O), Ga at 2.00 Å (5 O), Ga at 2.32 Å (6 O)", "atoms_within_3.5_Å_of_the_moving_O_xyz": "O 0.00 0.00 0.00; Ga -0.39 -0.48 -1.73; Ga 0.02 -1.25 1.57; Ga 2.31 -0.18 0.10; Zn -2.09 1.43 0.40; O -0.31 -2.62 0.20; O 1.78 -0.68 1.89; O -0.78 2.77 -0.16; O -1.10 -0.09 2.69; O -0.19 0.97 -2.82; O 2.26 -2.10 -0.26; O 2.52 0.20 -1.79; Ga 0.00 2.53 -1.87; O -1.83 -1.66 -2.05; O 0.73 -1.70 -2.68; O 2.76 1.71 0.26; O -2.83 1.05 -1.46; Ga 1.08 -3.02 -1.33", "imaginary_wavenumber_cm⁻¹": 122}, "end": {"it_is": "an oxide ion", "its_anions": [{"atom": "O", "its_metals_(and_how_many_O_each_has)": "Ga at 1.93 Å (6 O), Zn at 1.96 Å (4 O), Ga at 2.03 Å (6 O), Zn at 2.37 Å (5 O)", "Bader_charge_e": -1.31}]}, "end_over_the_start_eV": {"r²SCAN": -0.26, "HSE06": -0.33, "DD-PBE0": -0.37, "HISS": -0.34, "HSE06, relaxed": -0.32}, "barrier_eV": {"r²SCAN": 0.84, "HSE06": 0.88, "DD-PBE0": 0.97, "HISS": 1.16, "HSE06, relaxed": 0.88}, "barrier's_range_across_methods": {"eV": 0.32, "percent_of_their_mean": 34}, "zero-point_change_eV": -0.07, "other_saddles_that_slow_it": [{"over_r²SCAN's_highest_eV": {"r²SCAN": -0.01, "HSE06": -0.05, "DD-PBE0": -0.08, "HISS": -0.12}, "imaginary_wavenumber_cm⁻¹": 49, "zero-point_change_eV": -0.05, "prefactor_THz": {"100 °C": 55.0, "250 °C": 45.0, "400 °C": 42.0}}, {"over_r²SCAN's_highest_eV": {"r²SCAN": -0.1, "HSE06": -0.11, "DD-PBE0": -0.14, "HISS": -0.22}, "imaginary_wavenumber_cm⁻¹": 140, "zero-point_change_eV": -0.04, "prefactor_THz": {"100 °C": 27.0, "250 °C": 23.0, "400 °C": 21.0}}], "rates": {"100 °C": {"prefactor_THz": 56.0, "log10_of_the_rate_per_second": {"r²SCAN": 2.2, "HSE06": 1.7, "DD-PBE0": 0.6, "HISS": -1.9, "HSE06, relaxed": 1.7}, "range_in_decades": 4.1}, "250 °C": {"prefactor_THz": 41.0, "log10_of_the_rate_per_second": {"r²SCAN": 5.3, "HSE06": 4.9, "DD-PBE0": 4.2, "HISS": 2.4, "HSE06, relaxed": 4.9}, "range_in_decades": 2.9}, "400 °C": {"prefactor_THz": 36.0, "log10_of_the_rate_per_second": {"r²SCAN": 7.0, "HSE06": 6.7, "DD-PBE0": 6.2, "HISS": 4.8, "HSE06, relaxed": 6.7}, "range_in_decades": 2.2}}, "notes": ["Its rates count the other saddles given too, while the barrier and the prefactor beside them are those of r²SCAN's highest alone. A height over it is from single points at both saddles, as the search left them, with spin tested only at a narrow gap. Relaxed HSE06 takes HSE06's."]}, {"hop": "the spare oxide ion moves on", "the_spare's_place_moves,_whichever_O_takes_it,_by_Å": 4.76, "saddles_on_the_way": 3, "film's_change": {"furthest_move": "O by 2.40 Å", "move_over_0.5_Å": "9 O, 1 Ga and 1 Zn", "bonds_broken": "3 Ga–O and 3 Zn–O", "bonds_made": "5 Ga–O and 1 Zn–O"}, "saddle": {"its_unstable_mode_moves_most": "O", "moving_O's_metals": "Ga at 1.82 Å (4 O), Ga at 1.84 Å (4 O)", "atoms_within_3.5_Å_of_the_moving_O_xyz": "O 0.00 0.00 0.00; Ga -0.47 -0.71 -1.61; Ga 1.16 1.37 0.37; Ga -1.67 1.63 -0.29; Ga 0.13 -1.55 1.79; O 1.83 -0.77 1.60; O -2.04 0.25 -1.60; O -0.03 2.63 -0.40; O -1.65 -1.65 1.43; O -0.57 -2.48 -1.83; O 1.62 1.87 2.09; O 2.63 1.74 -0.79; O 0.40 -0.07 -3.23; O -3.02 1.13 0.97; O -1.20 2.56 1.83", "imaginary_wavenumber_cm⁻¹": 71}, "end": {"it_is": "an oxide ion", "its_anions": [{"atom": "O", "its_metals_(and_how_many_O_each_has)": "Ga at 1.83 Å (5 O), Ga at 1.94 Å (5 O), Ga at 2.01 Å (5 O)", "Bader_charge_e": -1.3}]}, "end_over_the_start_eV": {"r²SCAN": 0.76, "HSE06": 0.7, "DD-PBE0": 0.67, "HISS": 0.63, "HSE06, relaxed": 0.7}, "barrier_eV": {"r²SCAN": 1.04, "HSE06": 0.97, "DD-PBE0": 0.92, "HISS": 0.83, "HSE06, relaxed": 0.96}, "barrier's_range_across_methods": {"eV": 0.21, "percent_of_their_mean": 23}, "zero-point_change_eV": 0.04, "rates": {"100 °C": {"prefactor_THz": 9.7, "log10_of_the_rate_per_second": {"r²SCAN": -1.1, "HSE06": -0.1, "DD-PBE0": 0.5, "HISS": 1.8, "HSE06, relaxed": 0.0}, "range_in_decades": 2.9}, "250 °C": {"prefactor_THz": 13.0, "log10_of_the_rate_per_second": {"r²SCAN": 3.1, "HSE06": 3.8, "DD-PBE0": 4.2, "HISS": 5.1, "HSE06, relaxed": 3.8}, "range_in_decades": 2.1}, "400 °C": {"prefactor_THz": 15.0, "log10_of_the_rate_per_second": {"r²SCAN": 5.4, "HSE06": 5.9, "DD-PBE0": 6.3, "HISS": 7.0, "HSE06, relaxed": 6.0}, "range_in_decades": 1.6}}}], "barriers_of_the_other_hops_that_were_found,_in_r²SCAN_at_the_lower_cutoff_eV": [1.04, 1.2, 1.3, 1.47, 2.41], "notes": ["r²SCAN's search also met a minimum 0.25 eV under the start, with the defect 4.5 Å away and 8 of the atoms moved by over 0.5 Å."]}, {"charge": "0", "start": {"it_is": "a peroxide ion", "bonds": ["O–O at 1.483 Å"], "its_anions": [{"atom": "O", "its_metals_(and_how_many_O_each_has)": "Ga at 1.90 Å (4 O)", "Bader_charge_e": -0.66}, {"atom": "O", "its_metals_(and_how_many_O_each_has)": "Ga at 1.93 Å (4 O), Ga at 2.02 Å (5 O)", "Bader_charge_e": -0.75}]}, "other_charges'_lowest_forms,_with_electrons_at_the_conduction_edge": {"−1": {"away_Å": 4.5, "over_this_start,_with_that_move_but_no_barrier_eV": {"r²SCAN": -1.32, "HSE06": -1.23, "DD-PBE0": -1.72, "HISS": -1.49, "HSE06, relaxed": -1.27}}, "−2": {"away_Å": 4.4, "over_this_start,_with_that_move_but_no_barrier_eV": {"r²SCAN": -2.84, "HSE06": -3.23, "DD-PBE0": -4.31, "HISS": -4.06, "HSE06, relaxed": -3.26}}}, "search": "36 relaxations at neighbouring places, 23 NEBs and 26 saddles, some of which may be the same", "hops": [{"hop": "the O–O bond passes to another pair of O", "saddles_on_the_way": 2, "film's_change": {"furthest_move": "O by 2.04 Å", "move_over_0.5_Å": "5 O", "bonds_broken": "1 Ga–O and 2 Zn–O", "bonds_made": "3 Ga–O and 2 Zn–O"}, "saddle": {"its_unstable_mode_moves_most": "O", "bonds": ["O–O at 1.730 Å"], "its_anions": [{"atom": "O", "its_metals_(and_how_many_O_each_has)": "Ga at 1.93 Å (4 O)", "Bader_charge_e": -0.63}, {"atom": "O", "its_metals_(and_how_many_O_each_has)": "Ga at 1.99 Å (5 O), Ga at 2.02 Å (4 O), Zn at 2.08 Å (4 O)", "Bader_charge_e": -0.93}], "moving_O's_metals": "Ga at 1.93 Å (4 O)", "atoms_within_3.5_Å_of_the_moving_O_xyz": "O 0.00 0.00 0.00; O -0.89 -0.93 -1.15; Ga -1.29 0.07 1.43; O 1.51 0.66 1.32; Ga -0.33 -2.42 0.09; O 1.47 -2.17 -0.02; Zn 0.60 -0.55 -2.54; O -1.24 -1.79 1.58; Ga 2.00 -1.11 1.44; Ga -2.49 0.24 -1.34; O -2.73 0.80 0.60; O -1.75 1.97 -1.46; O -0.81 1.00 2.91; Ga 0.82 1.97 2.52; O 1.73 2.92 -0.60; Zn -2.07 2.79 0.21", "imaginary_wavenumber_cm⁻¹": 258}, "end": {"it_is": "a peroxide ion", "bonds": ["O–O at 1.510 Å"], "its_anions": [{"atom": "O", "its_metals_(and_how_many_O_each_has)": "Ga at 1.89 Å (4 O), Ga at 2.26 Å (6 O)", "Bader_charge_e": -0.73}, {"atom": "O", "its_metals_(and_how_many_O_each_has)": "Zn at 1.92 Å (4 O), Ga at 2.01 Å (6 O)", "Bader_charge_e": -0.7}]}, "end_over_the_start_eV": {"r²SCAN": -0.05, "HSE06": -0.05, "DD-PBE0": -0.08, "HISS": -0.11, "HSE06, relaxed": -0.06}, "barrier_eV": {"r²SCAN": 1.1, "HSE06": 1.39, "DD-PBE0": 1.48, "HISS": 1.65, "HSE06, relaxed": 1.41}, "barrier's_range_across_methods": {"eV": 0.55, "percent_of_their_mean": 39}, "zero-point_change_eV": -0.04, "other_saddles_that_slow_it": [{"over_r²SCAN's_highest_eV": {"r²SCAN": -0.02, "HSE06": -0.21, "DD-PBE0": -0.28, "HISS": -0.37}, "imaginary_wavenumber_cm⁻¹": 100, "zero-point_change_eV": -0.03, "prefactor_THz": {"100 °C": 18.0, "250 °C": 17.0, "400 °C": 16.0}}], "rates": {"100 °C": {"prefactor_THz": 31.0, "log10_of_the_rate_per_second": {"r²SCAN": -1.7, "HSE06": -5.3, "DD-PBE0": -6.5, "HISS": -8.8, "HSE06, relaxed": -5.6}, "range_in_decades": 7.1}, "250 °C": {"prefactor_THz": 26.0, "log10_of_the_rate_per_second": {"r²SCAN": 2.5, "HSE06": 0.0, "DD-PBE0": -0.8, "HISS": -2.5, "HSE06, relaxed": -0.2}, "range_in_decades": 5.0}, "400 °C": {"prefactor_THz": 25.0, "log10_of_the_rate_per_second": {"r²SCAN": 4.8, "HSE06": 3.0, "DD-PBE0": 2.3, "HISS": 1.1, "HSE06, relaxed": 2.8}, "range_in_decades": 3.8}}, "notes": ["Its rates count the other saddle given too, while the barrier and the prefactor beside them are those of r²SCAN's highest alone. A height over it is from single points at both saddles, as the search left them, with spin tested only at a narrow gap. Relaxed HSE06 takes HSE06's."]}], "barriers_of_the_other_hops_that_were_found,_in_r²SCAN_at_the_lower_cutoff_eV": [1.14, 1.2, 1.24, 1.49, 1.83, 1.97, 2.13], "notes": ["In r²SCAN, HSE06, DD-PBE0, HISS and relaxed HSE06, another charge's lowest form lies under the top of every hop that was found, so it may sooner change its charge in a film that has free electrons. Doing so in place may take more."]}], "note_on_the_runs": "A run of rough relaxations has up to four, with the time of all and the steps of the longest.", "run_times": ["rough r²SCAN relaxations of a search, in our DFT code, 15 runs (175 atoms): 295 to 2,240 s each on 4 vCPUs (AMD EPYC, Intel Xeon).", "rough r²SCAN bands, with their saddles and descents, in our DFT code, 43 runs (175 atoms): 151 to 5,646 s each on 4 vCPUs (AMD EPYC, Intel Xeon).", "r²SCAN saddle search and single point, in our DFT code, 3 runs (175 atoms): 188 to 269 s each on 8 vCPUs (AMD EPYC).", "single points in HSE06, DD-PBE0, HISS, with the search for lower states, in our DFT code, 6 runs (175 atoms): 37 to 57 s each on one H100.", "HSE06 saddle search and single point, in our DFT code, 3 runs (175 atoms): 30 s each on one H100.", "r²SCAN relaxation and single point, in our DFT code, 3 runs (175 atoms): 154 to 217 s each on 8 vCPUs (AMD EPYC).", "HSE06 relaxation and single point, in our DFT code, 3 runs (175 atoms): 21 to 25 s each on one H100.", "the whole cell's rough r²SCAN force constants, by finite differences, in our DFT code, 8 runs (175 atoms): 167 to 242 s each on one H100.", "single points in r²SCAN, HSE06, DD-PBE0, HISS, with the search for lower states, in our DFT code, 5 runs (175 atoms): 41 to 51 s each on one H100."]}